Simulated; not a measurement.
{"formula": "Cs3AuTe2", "space_group": "R-3c", "property": "phonon spectrum", "method": {"name": "harmonic phonons by finite displacements in r²SCAN+rVV10", "program": "The DFT code for the forces and phonopy 4.13 for the interpolation, with our own scripts for the force constants and sums", "known_error": "In our tests of r²SCAN on insulators without moments, the highest optical frequency at Γ, without any longitudinal shift, was typically 1.3% from the measured one (91 crystals) and the entropy at 298 K 1.2% (62), with nine in ten within about 6 and 4%, but one soft polar mode was 30% too low."}, "notes": ["The force constants are from frozen waves at 4 distinct wavevectors, on a superlattice that is at least 17 Å across.", "The LO–TO splitting is from Born charges and ε∞ found by perturbation theory with r²SCAN.", "The optical frequencies at Γ are without the shift of the longitudinal modes.", "The sums over the modes are given whether or not the crystal survives to each temperature, and leave out anharmonicity and thermal expansion.", "An instability between the calculated wavevectors could be missed, as could a weak one to a uniform strain.", "The Debye temperature is that of a Debye spectrum with the same mean frequency, and can lie far from the usual one, which rests on the sound waves.", "Wavevectors q are in the reciprocal axes of the conventional cell.", "The values leave out spin–orbit coupling.", "The remaining notes are on the crystal's structure and ground state.", "The gap in r²SCAN+rVV10 is typically 20 to 30% too narrow, by our tests.", "With spin–orbit coupling a gap in r²SCAN+rVV10 is usually too narrow, so it needn't be nearer the real one than the gap without."], "caution": "Some of these results are doubtful; see the notes after them.", "values": {"has_imaginary_modes": false, "highest_frequency_cm-1": 197, "optical_frequencies_at_gamma_cm-1": [31, 31, 32, 32, 33, 33, 37, 39, 42, 42, 42, 49, 49, 52, 52, 54, 54, 55, 58, 64, 65, 71, 71, 81, 81, 84, 84, 86, 86, 148, 149, 190, 192], "highest_longitudinal_frequency_at_gamma_cm-1": 197, "frequencies_at_zone_boundary_cm-1": {"q = (0, 1/2, 1)": [12, 16, 18, 18, 19, 22, 30, 32, 33, 37, 39, 42, 43, 46, 47, 49, 50, 51, 54, 58, 59, 60, 62, 70, 78, 79, 80, 81, 82, 84, 86, 89, 149, 149, 190, 194], "q = (1/2, 0, 1/2)": [16, 16, 18, 18, 20, 20, 36, 36, 37, 37, 41, 41, 44, 44, 47, 47, 51, 51, 54, 54, 59, 59, 60, 60, 78, 78, 80, 80, 85, 85, 90, 90, 149, 149, 192, 192], "q = (0, 0, 3/2)": [19, 19, 19, 19, 20, 20, 37, 37, 37, 37, 42, 42, 42, 42, 47, 47, 53, 53, 53, 53, 58, 58, 67, 67, 78, 78, 78, 78, 84, 84, 84, 84, 150, 150, 192, 192]}, "dispersion_cm-1": {"(ζ, 0, 0)": {"ζ = 0": [0, 0, 0, 31, 31, 32, 33, 33, 33, 37, 39, 42, 42, 43, 49, 52, 52, 53, 55, 55, 55, 58, 64, 65, 71, 71, 81, 81, 84, 84, 86, 101, 148, 149, 190, 192], "ζ = 3/4*": [10, 16, 16, 20, 25, 27, 31, 34, 37, 40, 40, 40, 41, 45, 45, 50, 51, 53, 53, 55, 59, 59, 64, 65, 77, 77, 81, 82, 83, 85, 86, 87, 149, 150, 191, 194], "ζ = 3/2": [12, 16, 18, 18, 19, 22, 30, 32, 33, 37, 39, 42, 43, 46, 47, 49, 50, 51, 54, 58, 59, 60, 62, 70, 78, 79, 80, 81, 82, 84, 86, 89, 149, 149, 190, 194]}, "(ζ, ζ, 0)": {"ζ = 0": [0, 0, 0, 31, 31, 32, 33, 33, 33, 37, 39, 42, 42, 43, 49, 52, 52, 53, 55, 55, 55, 58, 64, 65, 71, 71, 81, 81, 84, 84, 86, 101, 148, 149, 190, 192], "ζ = 1/3*": [9, 15, 16, 18, 19, 24, 32, 36, 37, 39, 39, 41, 42, 44, 45, 49, 50, 52, 55, 58, 58, 59, 62, 62, 78, 79, 80, 82, 83, 86, 88, 90, 149, 149, 190, 193], "ζ = 1/2": [12, 16, 18, 18, 19, 22, 30, 32, 33, 37, 39, 42, 43, 46, 47, 49, 50, 51, 54, 58, 59, 60, 62, 70, 78, 79, 80, 81, 82, 84, 86, 89, 149, 149, 190, 194]}, "(0, 0, ζ)": {"ζ = 0": [0, 0, 0, 31, 31, 32, 32, 33, 33, 37, 42, 42, 42, 48, 49, 49, 52, 52, 55, 55, 55, 63, 64, 65, 71, 71, 81, 81, 84, 84, 86, 86, 148, 149, 192, 197], "ζ = 3/4*": [8, 8, 21, 22, 28, 28, 35, 35, 36, 36, 41, 41, 41, 48, 48, 49, 51, 51, 54, 54, 58, 60, 64, 68, 74, 74, 81, 81, 84, 84, 85, 85, 149, 151, 191, 196], "ζ = 3/2": [19, 19, 19, 19, 20, 20, 37, 37, 37, 37, 42, 42, 42, 42, 47, 47, 53, 53, 53, 53, 58, 58, 67, 67, 78, 78, 78, 78, 84, 84, 84, 84, 150, 150, 192, 192]}}, "density_of_states": {"bin_width_cm-1": 10, "percent_of_modes": [1, 8, 8, 11, 16, 16, 6, 6, 15, 1, 0, 0, 0, 0, 5, 0, 0, 0, 0, 6]}, "mean_frequency_cm-1": 64, "mean_frequency_by_element_cm-1": {"Cs": 50, "Au": 67, "Te": 85}, "debye_temperature_of_the_mean_frequency_K": 123, "widest_gap_cm-1": 47, "branch_groups": [{"branches": 32, "range_cm-1": [0, 101], "kinetic_energy_percent": {"Cs": 56, "Te": 28, "Au": 15}}, {"branches": 2, "range_cm-1": [148, 151], "kinetic_energy_percent": {"Te": 99}}, {"branches": 2, "range_cm-1": [190, 197], "kinetic_energy_percent": {"Au": 53, "Te": 47}}], "zero_point_energy_meV_per_atom": 12.0, "vibrational_free_energy_meV_per_atom": {"50 K": 8, "100 K": -6, "200 K": -50, "298 K": -106, "600 K": -323, "1000 K": -671}, "vibrational_entropy_J_per_K_mol_atoms": {"50 K": 18.9, "100 K": 33.5, "200 K": 49.9, "298 K": 59.7, "600 K": 77.0, "1000 K": 89.7}, "isochoric_heat_capacity_J_per_K_mol_atoms": {"50 K": 18.7, "100 K": 22.8, "200 K": 24.3, "298 K": 24.7, "600 K": 24.9, "1000 K": 24.9}, "isochoric_specific_heat_at_298_K_J_per_g_K": 0.174, "mean_on_site_force_constant_N_per_m": {"Cs": 23, "Au": 94, "Te": 74}, "rms_displacement_along_one_axis_at_298_K_Å": null, "rms_displacement_along_one_axis_at_0_K_Å": {"Cs": 0.059, "Au": 0.048, "Te": 0.053}, "rms_displacement_by_axis_at_298_K_Å": null}, "structure": {"cell": {"a": 10.362, "c": 19.61}, "sites": [["Cs", "18e", 0.2979, 0, 0.25], ["Au", "6b", 0, 0, 0], ["Te", "12c", 0, 0, 0.1325]], "relaxed_in": "r²SCAN+rVV10", "starting_structure": "a guess, made by putting other elements into another crystal's structure, and relaxing or resizing it with learned potentials"}, "ground_state": {"method": "r²SCAN+rVV10", "program": "dft", "energy_above_hull_meV_per_atom": 0, "magnetic_order": "none"}, "notes_on_the_results": {"notes": ["The zone's boundary is listed only where a wave doubles the cell. The softest mode there has 40% of its kinetic energy on Cs, 34% on Te and 26% on Au, and moves the atoms mostly along c.", "In the interpolation, a few waves near zero frequency give 16% of the atoms' mass-weighted mean square displacement when warm. So the displacements at 298 K are unsettled and may be far off, and those at 0 K and the sums at 50 to 200 K are less sure than the rest.", "The dispersion's lines are in the reciprocal axes of the conventional cell, and run from Γ up to the wave that doubles the primitive cell. A point with * is interpolated, which is least sure for the lowest branches, and can make a real mode imaginary. At ζ = 0 the longitudinal modes have their shift for that direction. Here the interpolation may well make the lowest modes too soft."]}, "run_times": {"this_property": ["r²SCAN+rVV10 single point (12 atoms, 4×4×4 k-mesh): 40 s on 4 vCPUs (Intel Xeon).", "r²SCAN+rVV10 single point, 31 runs: from 12 s (12 atoms, 4×4×4 k-mesh) to 2.1 min (24 atoms, 32 k-points) on 16 vCPUs, summing to 28 min.", "r²SCAN DFPT permittivity and Born charges with their ground state (12 atoms, 3×3×3 k-mesh, further k-points of its own for the field's response): 47 s on 16 vCPUs (Intel Xeon).", "phonopy, phonon spectrum and thermal properties from given force constants (12 atoms): 2 s on 4 vCPUs (AMD EPYC).", "phonopy, phonon density of states from given force constants (12 atoms): 2 s on 4 vCPUs (AMD EPYC).", "phonopy, phonon dispersion from given force constants (12 atoms): 2 s on 4 vCPUs (AMD EPYC).", "Together these used 7.6 vCPU-hours."]}}